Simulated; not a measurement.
{"series": "The midpoint of the slip by 1/6[1 1 -2] on (1 1 1) in fcc Ag(1−x)Sn(x)", "what_changes": "the composition", "about": "These values are gathered from the members' own records, and the series may have further members that aren't given here. A pair of members is compared in the methods that have both. The methods disagree on it if two put it in opposite orders, each by more than any stated margin, and it's otherwise too close to tell if one is within that margin. Signs are counted likewise. A percentage is null where the mean size is within the margin. Agreement between methods doesn't show that they're right.", "quantities": [{"quantity": "the fault's energy, in mJ/m²", "methods_and_checks": ["r²SCAN relaxed a member in the DFT code, with plane waves and PAW, and any other functional is a single point on that structure, scaled to its own volume but for HSE06 and TASK. The energy of slip hasn't been checked against measurements."], "members": [{"member": "x = 0", "r2SCAN": 101.0, "PBEsol": 118.0, "RPBE": 82.6}, {"member": "x = 0.083", "note": "Its 3 quasirandom cells span 1.9 mJ/m².", "r2SCAN": 83.8, "PBEsol": 94.4, "RPBE": 68.8}], "agreement": {"margin": 3.0, "all methods": {"on_each_member's_sign": {"agree": 2, "disagree": 0}, "on_each_pair's_order": {"agree": 1, "disagree": 0}}, "PBEsol against r2SCAN": {"on_each_member's_sign": {"agree": 2, "disagree": 0}, "on_each_pair's_order": {"agree": 1, "disagree": 0}, "mean_difference": 13.8, "mean_absolute_difference_as_percent_of_the_mean_size": 14.9, "mean_absolute_difference_in_changes_between_members_as_percent_of_their_mean_size": 37.2}, "RPBE against r2SCAN": {"on_each_member's_sign": {"agree": 2, "disagree": 0}, "on_each_pair's_order": {"agree": 1, "disagree": 0}, "mean_difference": -16.7, "mean_absolute_difference_as_percent_of_the_mean_size": 18.1, "mean_absolute_difference_in_changes_between_members_as_percent_of_their_mean_size": 19.8}}}]}